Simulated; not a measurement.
{"property": "ideal compressive strength", "host": "ZnO", "host_structure": "wurtzite", "load": "compression along [2 -1 -1 0]", "series": ["Ideal strengths of wurtzite ZnO", "The ideal strength of wurtzite crystals in compression along [2 -1 -1 0]"], "definition": "The crystal is shortened along [2 -1 -1 0], which is z, with its atoms and the other five stresses relaxed. The stress and strain along z count as positive in compression. The x axis is along [0 0 0 1]. The ideal strength is the first peak of the true stress against the engineering strain, along a path that keeps the cell's periodicity and the symmetry that the load leaves. It is an upper bound for a crystal with no defects, and real ones usually fail far below it.", "method": "r²SCAN, PBEsol and RPBE each relaxed the crystal and followed its own path, in VASP 6.6.1 (a patched build), in a cell of 4 atoms with 3,000 k-points and Gaussian smearing of 0.1 eV. All values are from plane waves to 600 eV and the PAW datasets Zn_GW and O_GW_new. Stresses were corrected for the basis's Pulay stress. An optimiser of ours relaxed whatever the load's symmetry leaves free, until what was left should change the stress by about 1% or 0.02 GPa, though a point, even the peak, can be some 6% high where the crystal is about to give way. A fall of under 2% or 0.03 GPa isn't counted as a peak. The peak is the highest calculated point, so its strain can be off by half a step, and its stress can be about 2% low. The runs had no spin, and at the highest stress a start from parallel moments found no lower state. r²SCAN's path was tested near its highest stress, and further back if it was unstable there. The test took the phonons by finite displacements (Phonopy), at the 8 wavevectors of a supercell of 32 atoms with 64 k-points, and long waves in every direction from the elastic constants under that stress. It misses instabilities at other wavevectors, and any that has healed by that strain. Wavevectors are in the conventional cell's reciprocal vectors. A long wave's stiffness isn't given where a phonon at Γ is imaginary. Gaps are those on the k-mesh. There is no spin–orbit coupling, zero-point motion or temperature.", "known_errors": "Values of this sort haven't been checked against measurements. In a sample of cases, a finer k-mesh with less smearing moved most peaks by under 1%, but several metals' by up to 7%. Where a curve pauses, the mesh can also decide whether that pause counts as the first peak, and so change the value severalfold. Single points in a second code, our DFT code, on the same structures gave most peak stresses within 2%, and all over 1 GPa within 6%.", "peak_stress_GPa": {"r2SCAN": null, "PBEsol": null, "RPBE": null}, "agreement": "Fewer than two methods gave a value.", "strain_at_the_peak_percent": {"r2SCAN": null, "PBEsol": null, "RPBE": null}, "how_the_path_ends": {"r2SCAN": "The stress hadn't clearly fallen at a strain of 30.0%, where the path was ended. Its highest was 106.5 GPa.", "PBEsol": "The stress hadn't clearly fallen at a strain of 30.0%, where the path was ended. Its highest was 99.8 GPa.", "RPBE": "The stress hadn't clearly fallen at a strain of 30.0%, where the path was ended. Its highest was 87.8 GPa."}, "earlier_instability": "In r²SCAN the path becomes unstable at about 13.8% strain and 21.7 GPa, which is 20% of its highest stress, by a long elastic wave that runs along about (0, 0, 1) in x, y and z and moves the atoms along (0, 1, 0). Beyond that the crystal would leave this path. It may fail there, or turn into a less symmetric form that carries more, which wasn't followed.", "unstrained_crystal": {"space_group": "P6_3mc (186)", "conventional_cell_to_which_the_indices_refer": {"r2SCAN": {"a_ang": 3.24, "c_ang": 5.217, "gamma": 120.0}, "PBEsol": {"a_ang": 3.231, "c_ang": 5.217, "gamma": 120.0}, "RPBE": {"a_ang": 3.32, "c_ang": 5.356, "gamma": 120.0}}, "modulus_under_this_load_from_the_elastic_constants_r2SCAN_GPa": 120, "the_same_from_a_parabola_through_the_path's_first_three_points_r2SCAN_GPa": 125, "structure_r2SCAN": {"cell_ang": [[0.0, 0.0, 3.24], [0.0, -2.806, -1.62], [5.217, 0.0, 0.0]], "atoms_ang": ["Zn -0.008 -1.871 0.000", "Zn 2.601 -0.935 1.620", "O 1.974 -1.871 0.000", "O 4.583 -0.935 1.620"]}}, "path_r2SCAN": {"columns": ["strain_percent", "stress_GPa", "energy_meV_per_atom", "volume_change_percent", "strain_along_x_percent", "strain_along_y_percent", "the_Zn–O_bond_that_stretches_most_ang", "gap_eV"], "rows": ["0.0 | 0.01 | 0.0 | 0.0 | 0.0 | 0.0 | 1.973 | 1.23", "0.8 | 1.0 | 0.3 | -0.2 | 0.2 | 0.4 | 1.971 | 1.22", "2.0 | 2.45 | 1.8 | -0.6 | 0.5 | 0.9 | 1.97 | 1.19", "4.0 | 4.98 | 7.3 | -1.3 | 1.1 | 1.8 | 1.967 | 1.15", "6.0 | 7.72 | 16.9 | -2.1 | 1.5 | 2.6 | 1.965 | 1.11", "8.0 | 10.7 | 31.1 | -3.0 | 1.9 | 3.4 | 1.964 | 1.06", "10.0 | 14.1 | 50.4 | -4.0 | 2.3 | 4.2 | 1.962 | 1.0", "12.0 | 17.8 | 75.6 | -5.2 | 2.7 | 4.9 | 1.961 | 0.93", "14.0 | 22.2 | 107.6 | -6.4 | 3.1 | 5.6 | 1.96 | 0.84", "16.0 | 27.4 | 147.5 | -7.7 | 3.5 | 6.2 | 1.959 | 0.73", "18.0 | 33.3 | 196.8 | -9.1 | 3.7 | 6.9 | 1.959 | 0.6", "20.0 | 40.6 | 257.5 | -10.5 | 4.0 | 7.6 | 1.958 | 0.42", "22.0 | 49.0 | 331.8 | -12.0 | 4.3 | 8.1 | 1.96 | 0.22", "24.0 | 59.7 | 422.6 | -13.6 | 4.7 | 8.6 | 1.959 | 0.0", "26.0 | 72.4 | 533.7 | -15.2 | 5.0 | 9.2 | 1.959 | 0.0", "28.0 | 88.1 | 669.6 | -16.8 | 5.3 | 9.7 | 1.958 | 0.0", "30.0 | 106.5 | 835.9 | -18.4 | 5.6 | 10.4 | 1.962 | 0.0"]}, "tests_of_stability_r2SCAN": {"columns": ["strain_percent", "lowest_phonon", "stiffness_of_the_softest_long_wave_GPa"], "rows": ["12.0 | 1.56 THz at q = (0, 0, 0.5) | 5.6", "14.0 | 1.45 THz at q = (0, 0, 0.5) | -0.7", "16.0 | 1.34 THz at q = (0, 0, 0.5) | -9.3", "18.0 | 1.21 THz at q = (0, 0, 0.5) | -18.4", "20.0 | 1.11 THz at q = (0, 0, 0.5) | -29.8", "30.0 | 4.91i THz at q = (0.5, 0, 0) | –"]}, "path_PBEsol_strain_percent_and_stress_GPa": "0.0 0.0; 0.8 0.92; 2.0 2.32; 4.0 4.77; 6.0 7.3; 8.0 10.1; 10.0 13.1; 12.0 16.7; 14.0 20.6; 16.0 25.2; 18.0 30.9; 20.0 37.7; 22.0 45.9; 24.0 55.9; 26.0 67.6; 28.0 82.4; 30.0 99.8", "path_RPBE_strain_percent_and_stress_GPa": "0.0 0.01; 0.8 0.94; 2.0 2.37; 4.0 4.8; 6.0 7.38; 8.0 10.1; 10.0 13.0; 12.0 16.3; 14.0 20.1; 16.0 24.3; 18.0 29.2; 20.0 35.1; 22.0 42.3; 24.0 50.7; 26.0 60.8; 28.0 73.0; 30.0 87.8", "at_the_highest_stress_r2SCAN": {"space_group": "Cmc2_1 (36)", "stresses_xx_yy_zz_yz_xz_xy_GPa_tension_positive": [-0.14, -0.05, -106.5, 0.0, 0.0, 0.0], "bonds_in_the_cell_with_their_lengths_unstrained_and_here_ang": ["4 Zn–O: 1.97 to 1.96", "2 Zn–O: 1.97 to 1.92", "2 Zn–O: 1.98 to 1.92"], "new_neighbours_ang": ["2 Zn–Zn: 2.27", "2 O–O: 2.27"], "structure": {"cell_ang": [[0.0, 0.0, 2.268], [0.0, -3.098, -1.134], [5.507, 0.0, 0.0]], "atoms_ang": ["Zn 0.076 -2.228 0.000", "Zn 2.830 -0.870 1.134", "O 2.000 -2.240 0.000", "O 4.754 -0.858 1.134"]}}, "run_times": ["r²SCAN relaxation of the crystal, in VASP (4 atoms): 609 s on 16 vCPUs (AMD EPYC).", "r²SCAN relaxations along the path, in VASP, 3 runs (4 atoms): 189 to 1,352 s each on 16 vCPUs (AMD EPYC).", "r²SCAN single point at the peak, and a trial of moments, in VASP (4 atoms): 314 s on 16 vCPUs (AMD EPYC).", "HSE06 single point at the peak, in VASP (4 atoms): 950 s on 32 vCPUs (AMD EPYC).", "r²SCAN single point at the peak, in VASP (4 atoms): 21 s on 16 vCPUs (AMD EPYC).", "r²SCAN phonons and stiffness of the unstrained crystal, in VASP (32 atoms): 4,024 s on 32 vCPUs (AMD EPYC).", "r²SCAN phonons and stiffness of the strained crystal, in VASP, 6 runs (32 atoms): 2,619 to 4,966 s each on 32 vCPUs (AMD EPYC, Intel Xeon).", "PBEsol relaxation of the crystal, in VASP (4 atoms): 155 s on 16 vCPUs (AMD EPYC).", "PBEsol relaxations along the path, in VASP (4 atoms): 667 s on 16 vCPUs (AMD EPYC).", "RPBE relaxation of the crystal, in VASP (4 atoms): 67 s on 16 vCPUs (Intel Xeon).", "RPBE relaxations along the path, in VASP (4 atoms): 877 s on 16 vCPUs (AMD EPYC)."]}